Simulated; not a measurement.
{"series": "Local modes of O_As–H_i(+2) across hosts", "what_changes": "the host", "about": "These values are gathered from the members' own records, and the series may have further members that aren't given here. A pair of members is compared in the methods that have both. The methods disagree on it if two put it in opposite orders, each by more than any stated margin, and it's otherwise too close to tell if one is within that margin. Signs are counted likewise. A percentage is null where the mean size is within the margin. Agreement between methods doesn't show that they're right.", "quantities": [{"quantity": "the harmonic wavenumber of the highest local vibrational mode of the defect's light atoms and their neighbours, in cm⁻¹", "methods_and_checks": ["Plane-wave PAW DFT in VASP, by finite displacements, in cells of 64 to 224 sites. Each method relaxes the defect itself, on one fixed lattice. A mode counts as local only outside the host's phonon bands, so a defect with none may still vibrate faster than one whose mode lies in a gap between them. Another method's value is for the mode that is highest in r²SCAN, though it may not be that method's own highest. It's r²SCAN's value times their ratio, which may be from a smaller cell or fewer k-points. A small v is a vacancy. For modes of H, r²SCAN passed a check against 43 measured lines, mostly stretches, in Si, Ge, III–V and II–VI compounds and oxides. Taking the anharmonic fundamental where one is given, it was 3.3% off on average and 12% at worst, and its changes between defects in one host were 15% off, with the right sign in all 61 that were over 3%. Ten of those stretches have only a harmonic value, which was 5% too high on average. With the same anharmonic shifts, HSE06 was about 4% off (mostly too high), PBEsol 6% (mostly too low) and RPBE 3%."], "members": [{"member": "zinc-blende AlAs", "note": "In r²SCAN it lies 765% above the host's phonon bands. The light atom with the largest share is H (94%), which is nearest to O at 0.98 Å.", "r²SCAN": 3493.0, "HSE06": 3581.0, "PBEsol": 3309.0, "RPBE": 3395.0}, {"member": "zinc-blende GaAs", "note": "In r²SCAN it lies 1163% above the host's phonon bands. The light atom with the largest share is H (94%), which is nearest to O at 0.97 Å.", "r²SCAN": 3602.0, "HSE06": 3683.0, "PBEsol": 3435.0, "RPBE": 3504.0}], "agreement": {"margin": 10.0, "all methods": {"on_each_member's_sign": {"agree": 2, "disagree": 0}, "on_each_pair's_order": {"agree": 1, "disagree": 0}}, "HSE06 against r²SCAN": {"on_each_member's_sign": {"agree": 2, "disagree": 0}, "on_each_pair's_order": {"agree": 1, "disagree": 0}, "mean_difference": 84.5, "mean_absolute_difference_as_percent_of_the_mean_size": 2.4, "mean_absolute_difference_in_changes_between_members_as_percent_of_their_mean_size": 6.4}, "PBEsol against r²SCAN": {"on_each_member's_sign": {"agree": 2, "disagree": 0}, "on_each_pair's_order": {"agree": 1, "disagree": 0}, "mean_difference": -176.0, "mean_absolute_difference_as_percent_of_the_mean_size": 4.9, "mean_absolute_difference_in_changes_between_members_as_percent_of_their_mean_size": 15.6}, "RPBE against r²SCAN": {"on_each_member's_sign": {"agree": 2, "disagree": 0}, "on_each_pair's_order": {"agree": 1, "disagree": 0}, "mean_difference": -98.0, "mean_absolute_difference_as_percent_of_the_mean_size": 2.8, "mean_absolute_difference_in_changes_between_members_as_percent_of_their_mean_size": 0.0}}}]}